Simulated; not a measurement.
{"formula": "Ra3Mg2As4", "space_group": "C2/m", "property": "orbital make-up of the electronic states", "method": {"name": "r²SCAN+rVV10, with Löwdin's projections of the states", "program": "our DFT code", "known_error": "In our tests on 61 crystals, our DFT code and VASP agreed within 0.05 eV on a centre and 1 point on a share nine times in ten, but another choice of orbitals often changes a share by 10 to 60% of itself, and typically moves a centre by 0.1 eV, or by 0.3 for an early metal's d and 0.7 for a metal's p."}, "notes": ["Our DFT code projects the states on free atoms' orbitals, made orthogonal by Löwdin's method, and our own script averages over energy, so counts and shares are approximate.", "A shell's centre is the mean energy of the middle 80% of its filled states, over all its element's atoms, and its marks are the means around their 10% and 90% points. Its count includes its share of the bonds, so a formally empty shell has one too.", "Energies are from the Fermi level, and states are counted down to −17 eV. A shell may have gaps between its marks, so its centre is a mean and needn't be a level. Weight in a distant band can pull a mark far out, and the centre too.", "Densities of states are of both spins, and are converged to about 5%, except beside narrow peaks and in dips. Those at the Fermi level are averaged over about 0.1 eV, so beside a steep edge they take in its tail.", "The rest of the states lies in shells that aren't named, such as most elements' outer s, or in no orbital, as between the atoms. Most metals' empty p shells aren't projected on, so their neighbours' counts and shares take in part of that weight.", "The empty d shell of Ra is projected on for the shares, and not for the counts.", "The d shell of Ra is wide enough to take in part of the neighbours' states, so its weight at the Fermi level can be too high.", "The values leave out spin–orbit coupling.", "The remaining notes are on the crystal's structure and ground state.", "Nearly all the compounds of Ra from which the hull is built are copies of like elements' compounds, so a missing competing phase is likelier than usual."], "caution": "The crystal's structure or ground state is in some doubt; see the notes after the results.", "values": {"filled_shells": {"As 4s": {"electrons_per_atom": 1.8, "centre_eV": -10.06, "lower_mark_eV": -12.4, "upper_mark_eV": -8.1}, "As 4p": {"electrons_per_atom": 4.7, "centre_eV": -2.02, "lower_mark_eV": -4.2, "upper_mark_eV": -0.8}}, "states_at_the_fermi_level_per_eV_per_atom": 0.044, "mean_states_per_eV_per_atom_in_ranges_from_the_fermi_level": {"−1.5 to 0 eV": 0.55, "−0.3 to 0 eV": 0.074, "0 to 0.3 eV": 0.05, "0 to 1.5 eV": 0.14}, "shares_at_the_fermi_level_percent": {"As 4p": 62, "Ra 6d": 27, "As 4s": 4, "the rest": 7}, "states_at_the_fermi_level_per_eV_per_atom_of_its_element": {"Ra 6d": 0.036, "As 4s": 0.004, "As 4p": 0.062}}, "structure": {"cell": {"a": 17.557, "b": 4.641, "c": 7.466, "beta": 112.66}, "sites": [["Ra", "2a", 0, 0, 0], ["Ra", "4i", 0.1405, 0, 0.5624], ["Mg", "4i", 0.323, 0, 0.0276], ["As", "4i", 0.2067, 0, 0.1733], ["As", "4i", 0.4851, 0, 0.3215]], "relaxed_in": "r²SCAN+rVV10", "starting_structure": "a guess, made by putting other elements into another crystal's structure, with its cell estimated from like compounds, by learned potentials and a fit to DFT's volumes"}, "ground_state": {"method": "r²SCAN+rVV10", "program": "our DFT code", "energy_above_hull_meV_per_atom": 4, "magnetic_order": "none"}, "notes_on_the_results": {"notes": ["Within 1.5 eV of the Fermi level the density of states, per eV and atom and averaged over about 0.1 eV, is highest (0.91) at −1.10 eV. Within 1.5 eV of the Fermi level it is lowest (0.038) at +0.05 eV.", "The remaining notes are on the crystal's structure and ground state.", "The ground state's bands, in r²SCAN+rVV10, touch or overlap only slightly, and that functional can close a real gap."]}, "run_times": {"this_property": ["Our DFT code, r²SCAN+rVV10 single point with density of states, 2 runs (9 atoms, 245 k-points, 2,250-point k-mesh for the density of states): 1.8 to 2.5 min each on 16 vCPUs (Intel Xeon).", "Of these, the runs added for the analysis of the shells (methods run: r²SCAN+rVV10) used 28 vCPU-minutes.", "Of these, the runs added for the analysis of the Fermi level (methods run: r²SCAN+rVV10) used 40 vCPU-minutes.", "A calculation may also rest on runs that weren't added for it."]}}